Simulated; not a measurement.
{"material": "P-3m1 SbTe(0001) on F-43m CdSe(111)A", "family": "junctions of semiconductors and insulators", "design": {"substrate": "CdSe F-43m", "film": "SbTe", "fit": 1}, "method": "Our DFT code. r²SCAN+rVV10 with PAW at 480 eV and a dipole correction, on two stoichiometric slabs that meet at one interface, in vacuum. A metal's slab is about 12 Å thick, and another's about 18 to 22 Å, or less in the densest crystals. The learned potential PET-MAD, with D3, thins the strained film, relaxes each slab's far face, and searches the placings of a few stored endings. It moves a magnetic metal, and some other magnets, only as a whole, and those thin as a usual metal does. For up to three pairs of endings, DFT then relaxes up to 6 Å on each side of the interface, with the rest of the film rigid, and the same atoms of each slab alone. The values are those of the pair with the highest work of separation less the cost of its two cuts, which is the potential's less what the bare slabs gain in DFT. Band edges are the unstrained bulk crystals' in HSE06, plus spin–orbit shifts from r²SCAN in VASP where an element is as heavy as Cu (in a magnet, only with Se, Br, Te or I). They are lined up by the atoms' potentials in each slab's middle, and followed to the interface along any field there. Where a metal's carriers enter r²SCAN's own bands, they are read just behind the relaxed atoms. The crystals were relaxed once beforehand in VASP's r²SCAN+rVV10, and PET-MAD ranked their faces.", "check_against_measurements": {"summary": "The valence offsets were compared with published measurements on 103 pairs, whatever face was measured, and the conduction offsets on 40, many of them derived from measured gaps. They were 0.91 and 0.93 eV off (root mean square). Half of the valence offsets were within 0.38 eV, but 19 missed by over 1 eV, and the worst by 3.9 eV. Sorted afterwards, those with a face that is said to be made neutral by a partly filled plane, or with a warning of a field, did no better than predicting no change, and those with a gap of over 6 eV were about 1.2 eV off. The work and the dipole are unchecked. About a fifth of the library was added after this comparison: most of its magnets, ordered alloys and semimetals, every crystal of over 24 atoms, and those with Pr, Nd or a noble gas.", "properties": {"valence offset": {"bar": "missed, with a mean error in a change of 0.92 eV, against a bar of 0.35 and 1.76 for predicting no change", "least_change_taken_as_resolved": "0.95 eV"}, "conduction offset": {"bar": "missed, with a mean error in a change of 0.70 eV, against a bar of 0.35 and 1.42 for predicting no change", "least_change_taken_as_resolved": "0.95 eV"}}}, "known_limit": "Our DFT code often warns that a k-mesh, which is shifted off Γ, lacks the crystal's symmetry. For 107 bulk crystals with that warning, the HSE06 gaps were within 0.1 eV of VASP's. Its effect on the slabs is untested.", "no_result": "The band edges of bulk SbTe couldn't be calculated, so no DFT was run on the interface. The electrons did not reach self-consistency.", "run_times": ["structure search with the learned potential PET-MAD and D3 (104 atoms): 170 s on 16 vCPUs (AMD EPYC).", "r²SCAN+rVV10 potentials and edges of a bulk crystal in our DFT code, 2 runs (2 to 12 atoms): 6 s each on 16 vCPUs (AMD EPYC, Intel Xeon).", "HSE06 band edges of a bulk crystal in our DFT code, 2 runs (2 to 12 atoms): 11 to 38 s each on 16 vCPUs (AMD EPYC, Intel Xeon)."]}